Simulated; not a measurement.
{"material": "I4/mmm Bi₂O₂Te(112) on I4/mcm BaTe₂(101)", "family": "junctions of semiconductors and insulators", "design": {"substrate": "BaTe2", "film": "Bi2O2Te", "fit": 1}, "method": "One abrupt interface between two stoichiometric slabs in vacuum, at 0 K, with the film strained to the substrate. Indices are on the axes of each space group's standard setting. Each crystal was relaxed beforehand in r²SCAN+rVV10 in VASP. The learned potential PET-MAD ranked its faces and endings, and with D3 chose the arrangement, and but for magnetic metals and some other magnets set the film's thinning and inner displacements and each slab's far face, which DFT holds as they are. r²SCAN+rVV10 in our DFT code (PAW, 480 eV, dipole correction) relaxed up to 6 Å on each side of the interface, and the same atoms of each slab alone, for up to three pairs of endings. The values are those of the pair with the highest work of separation less the cost of its two cuts, which is the potential's less what the bare slabs gain in DFT. Band edges are those of the unstrained bulk crystals in HSE06, plus any spin–orbit shift, lined up by the atoms' potentials in each slab's middle, and followed to the interface along any field there. The spin–orbit shifts of Bi₂O₂Te are HSE06's own, on that build. They're how far the whole zone's edges move, against the mean potential, when the coupling is turned on. The spin–orbit shifts of BaTe₂ are from r²SCAN in VASP.", "check_against_measurements": {"summary": "The valence offsets were compared with published measurements on 103 pairs, whatever face was measured, and the conduction offsets on 40, many of them derived from measured gaps. They were 0.91 and 0.93 eV off (root mean square). Half of the valence offsets were within 0.38 eV, but 19 missed by over 1 eV, and the worst by 3.9 eV. Sorted afterwards, those with a face that is said to be made neutral by a partly filled plane, or with a warning of a field, did no better than predicting no change, and those with a gap of over 6 eV were about 1.2 eV off. The work and the dipole are unchecked. About a fifth of the library was added after this comparison: most of its magnets, ordered alloys and semimetals, every crystal of over 24 atoms, and those with Pr, Nd or a noble gas.", "properties": {"valence offset": {"bar": "missed, with a mean error in a change of 0.92 eV, against a bar of 0.35 and 1.76 for predicting no change", "least_change_taken_as_resolved": "0.95 eV"}, "conduction offset": {"bar": "missed, with a mean error in a change of 0.70 eV, against a bar of 0.35 and 1.42 for predicting no change", "least_change_taken_as_resolved": "0.95 eV"}}}, "known_limit": "Our DFT code often warns that a k-mesh, which is shifted off Γ, lacks the crystal's symmetry. For 107 bulk crystals with that warning, the HSE06 gaps were within 0.1 eV of VASP's. Its effect on the slabs is untested.", "warnings": ["Nothing tests how far the two crystals would react in time, or whether this interface could be grown. Other faces, endings or oxygen contents can give very different values."], "caution": "Some of these results are doubtful; see the notes after them.", "substrate": {"formula": "BaTe2", "space_group": "I4/mcm", "lattice_lengths_A": [7.206, 7.206, 8.941], "face": "(101)", "cells_in_the_ending": 1, "outer_planes_before_relaxing": "Te, Ba at 0.6 Å, Te at 1.3 Å, Te at 2.8 Å", "on_the_relaxed_bare_face": "each element's outermost atom lies at a depth of 0.0 Å for Te and 0.5 Å for Ba", "hse06_gap_eV": 1.06, "r2scan_rvv10_gap_without_spin_orbit_coupling_eV": 0.75, "spin_orbit_coupling_included": true, "bare_ionisation_energy_eV": 4.3, "bare_electron_affinity_eV": 3.25}, "film": {"formula": "Bi2O2Te", "space_group": "I4/mmm", "lattice_lengths_A": [3.98, 3.98, 12.696], "face": "(112)", "cells_in_the_ending": 1, "outer_planes_before_relaxing": "Bi, O₂Te at 0.8 Å, Bi at 1.6 Å, Bi at 2.6 Å", "on_the_relaxed_bare_face": "each element's outermost atom lies at a depth of 0.0 Å for Bi, 0.3 Å for Te and 0.4 Å for O", "note": "The lattice lengths are the unstrained crystal's, and the bare levels the strained film's.", "hse06_gap_eV": 0.1, "r2scan_rvv10_gap_without_spin_orbit_coupling_eV": 0.18, "spin_orbit_coupling_included": true, "bare_ionisation_energy_eV": 4.61, "bare_electron_affinity_eV": 4.51}, "fit": "2 cells of Bi₂O₂Te(112) on 2 of BaTe₂(101), with [11-1] along [010], in 82.8 Å² and 138 atoms; the film is strained by +3.8% and +2.0% in the plane and −1.7% along its normal", "values": {"valence_offset_eV": null, "conduction_offset_eV": null, "work_of_separation_J_per_m2": 0.78, "shortest_distance_across_A": 2.64, "interface_dipole_eV": null, "alignment": null}, "standard_errors": {"valence_offset_eV": null, "conduction_offset_eV": null, "interface_dipole_eV": null}, "definitions": {"valence_offset_eV": "The film's valence edge less the substrate's.", "conduction_offset_eV": "The film's conduction edge less the substrate's.", "work_of_separation_J_per_m2": "The energy to part the interface into two relaxed slabs, with the film still strained.", "shortest_distance_across_A": "The shortest distance between an atom of the substrate and one of the film.", "interface_dipole_eV": "How far joining raises the film's levels against the substrate's, from where a common vacuum level puts them.", "standard_errors": "Rough allowances for tied endings, a field in a slab, charge in r²SCAN's bands or a semimetal's gap on the k-mesh. They aren't statistical, and leave out the method's own error."}, "search": ["the learned potential PET-MAD, with D3's dispersion, relaxed 32 placings, and has a work of separation of 0.80 J/m² for this one", "BaTe₂ ends, before relaxing and in one cell of its face, in Te, Ba at 0.6 Å, Te at 1.3 Å, Te at 2.8 Å", "Bi₂O₂Te ends, before relaxing and in one cell of its face, in Bi, O₂Te at 0.8 Å, Bi at 1.6 Å, Bi at 2.6 Å"], "other_endings": [], "bonding": "shortest distance across 2.64 Å (O–Ba, the film's atom first); contacts within 1.17 times their covalent radii and 0.7 Å of both atoms' shortest: O–Ba 2.4 per nm² at 2.64–2.94 Å, Te–Te 1.2 per nm² at 2.83 Å, Bi–Te 2.4 per nm² at 2.87–3.26 Å, Te–Ba 1.2 per nm² at 3.38 Å", "structure": {"cell_A": [[3.83, 6.104, 0.0], [-9.727, 6.104, 0.0], [0.0, 0.0, 57.6]], "symbols": "Te Ba Te Te Ba Te Te Ba Te Te Ba Te Te Ba Te Te Ba Te Te Ba Te Te Ba Te Te Ba Te Te Ba Te Te Ba Te Te Ba Te Te Ba Te Te Ba Te Te Ba Te Te Ba Te Bi O O Te Bi Bi O O Te Bi Bi O O Te Bi Bi O O Te Bi Bi O O Te Bi Bi O O Te Bi Bi O O Te Bi Bi O O Te Bi Bi O O Te Bi Bi O O Te Bi Bi O O Te Bi Bi O O Te Bi Bi O O Te Bi Bi O O Te Bi Bi O O Te Bi Bi O O Te Bi Bi O O Te Bi Bi O O Te Bi", "substrate_atoms": 48, "positions_from_the_learned_potential_A": [[-5.57, 11.96, 6.84], [-5.39, 8.18, 7.56], [1.76, 4.55, 7.98], [-0.22, 3.31, 9.83], [-2.63, 5.92, 10.3], [-6.03, 6.91, 10.94], [-6.05, 9.21, 12.54], [0.29, 4.07, 13.17], [-8.83, 6.71, 13.8], [2.63, 5.69, 15.34], [-6.49, 8.33, 15.97], [-0.15, 3.18, 16.61], [-0.15, 5.51, 18.15], [-3.54, 6.48, 18.78], [-5.88, 9.11, 19.41], [-7.98, 8.1, 20.95], [-0.59, 4.63, 21.58], [2.8, 5.59, 22.22], [-4.0, 7.93, 23.7], [-7.43, 8.91, 24.36], [0.13, 5.4, 25.28], [-2.04, 4.21, 26.63], [-4.27, 6.77, 26.95], [-7.75, 8.08, 27.83], [-2.62, 5.86, 6.84], [-2.44, 2.07, 7.56], [-5.02, 4.55, 7.98], [-3.17, 9.41, 9.83], [-9.41, 5.92, 10.3], [0.74, 6.91, 10.94], [-3.1, 3.11, 12.54], [-6.49, 4.07, 13.17], [-2.05, 6.71, 13.8], [-4.15, 5.69, 15.34], [-3.54, 2.22, 15.97], [-3.1, 9.29, 16.61], [-6.93, 5.51, 18.15], [-0.59, 0.37, 18.78], [-2.93, 3.01, 19.41], [-1.2, 8.1, 20.95], [-3.54, 10.73, 21.58], [-3.98, 5.59, 22.22], [-1.0, 1.74, 23.85], [-0.49, 8.78, 24.32], [-6.92, 5.45, 25.12], [-5.13, 10.32, 26.6], [-1.34, 0.86, 27.81], [-1.37, 8.9, 27.53], [-6.21, 8.7, 50.76], [-5.99, 6.54, 50.34], [-8.25, 7.95, 50.34], [1.96, 5.47, 50.48], [-7.99, 5.85, 49.67], [0.46, 3.12, 48.85], [-9.01, 6.87, 47.94], [-6.61, 5.37, 47.94], [-5.88, 9.19, 47.93], [-2.41, 9.33, 47.25], [-7.51, 6.58, 46.13], [-3.4, 10.49, 45.4], [-5.81, 12.0, 45.4], [0.77, 3.6, 45.4], [-5.52, 9.82, 44.67], [-0.84, 1.0, 43.61], [-6.46, 11.01, 42.87], [-4.0, 9.47, 42.87], [-7.15, 7.18, 42.87], [-3.72, 7.29, 42.14], [-4.93, 10.68, 41.08], [-4.66, 8.48, 40.34], [-7.06, 9.99, 40.34], [-0.48, 1.6, 40.34], [-6.78, 7.81, 39.61], [1.73, 5.1, 38.55], [-7.72, 9.01, 37.81], [-5.26, 7.46, 37.82], [-4.58, 11.28, 37.81], [-4.98, 5.28, 37.08], [-6.19, 8.67, 36.02], [-5.92, 6.48, 35.28], [-8.32, 7.99, 35.29], [2.09, 5.7, 35.28], [-8.08, 5.86, 34.55], [0.41, 3.15, 33.5], [-9.03, 6.99, 32.7], [-6.53, 5.58, 32.78], [-5.97, 9.32, 32.76], [-2.51, 9.47, 32.1], [-7.6, 6.67, 30.97], [-3.46, 10.64, 30.42], [-5.8, 12.09, 30.15], [0.86, 3.74, 29.75], [-5.39, 9.91, 29.79], [-1.35, 5.65, 50.76], [-1.12, 3.48, 50.34], [-3.38, 4.9, 50.34], [-2.91, 8.53, 50.48], [-3.13, 2.8, 49.67], [-4.4, 6.17, 48.85], [-4.14, 3.82, 47.94], [-1.75, 2.32, 47.94], [-1.01, 6.14, 47.93], [2.45, 6.28, 47.25], [-2.64, 3.53, 46.13], [1.46, 7.44, 45.4], [-0.94, 8.94, 45.4], [-4.09, 6.66, 45.4], [-0.66, 6.76, 44.67], [-5.7, 4.05, 43.61], [-1.6, 7.96, 42.87], [0.86, 6.42, 42.87], [-2.29, 4.13, 42.87], [1.14, 4.24, 42.14], [-0.07, 7.63, 41.08], [0.2, 5.43, 40.34], [-2.2, 6.94, 40.34], [-5.35, 4.65, 40.34], [-1.92, 4.76, 39.61], [-3.13, 8.15, 38.55], [-2.86, 5.96, 37.81], [-0.4, 4.41, 37.82], [0.29, 8.23, 37.81], [-0.12, 2.23, 37.08], [-1.33, 5.62, 36.02], [-1.06, 3.43, 35.28], [-3.46, 4.93, 35.29], [-2.78, 8.75, 35.28], [-3.22, 2.79, 34.59], [-4.43, 6.17, 33.51], [-4.16, 4.03, 32.83], [-1.74, 2.42, 32.67], [-0.9, 5.94, 32.72], [2.4, 6.38, 31.82], [-2.78, 3.47, 30.98], [1.39, 7.52, 30.14], [-0.94, 8.77, 30.74], [-4.02, 6.91, 30.3], [-0.99, 6.94, 29.61]], "relaxed_positions_A": [[-5.57, 11.96, 6.84], [-5.39, 8.18, 7.56], [1.76, 4.55, 7.98], [-0.22, 3.31, 9.83], [-2.63, 5.92, 10.3], [-6.03, 6.91, 10.94], [-6.05, 9.21, 12.54], [0.29, 4.07, 13.17], [-8.83, 6.71, 13.8], [2.63, 5.69, 15.34], [-6.49, 8.33, 15.97], [-0.15, 3.18, 16.61], [-0.15, 5.51, 18.15], [-3.54, 6.48, 18.78], [-5.88, 9.11, 19.41], [-7.98, 8.1, 20.95], [-0.59, 4.63, 21.58], [2.8, 5.59, 22.22], [-4.02, 7.94, 23.7], [-7.44, 8.92, 24.34], [0.12, 5.42, 25.27], [-2.03, 4.24, 26.65], [-4.26, 6.81, 26.96], [-7.75, 8.02, 27.77], [-2.62, 5.86, 6.84], [-2.44, 2.07, 7.56], [-5.02, 4.55, 7.98], [-3.17, 9.41, 9.83], [-9.41, 5.92, 10.3], [0.74, 6.91, 10.94], [-3.1, 3.11, 12.54], [-6.49, 4.07, 13.17], [-2.05, 6.71, 13.8], [-4.15, 5.69, 15.34], [-3.54, 2.22, 15.97], [-3.1, 9.29, 16.61], [-6.93, 5.51, 18.15], [-0.59, 0.37, 18.78], [-2.93, 3.01, 19.41], [-1.2, 8.1, 20.95], [-3.54, 10.73, 21.58], [-3.98, 5.59, 22.22], [-1.01, 1.75, 23.85], [-0.49, 8.8, 24.32], [-6.91, 5.48, 25.12], [-5.12, 10.33, 26.56], [-1.36, 0.86, 27.79], [-1.33, 8.9, 27.55], [-6.23, 8.66, 50.79], [-6.0, 6.5, 50.36], [-8.26, 7.92, 50.37], [1.94, 5.44, 50.51], [-8.01, 5.82, 49.69], [0.44, 3.08, 48.87], [-9.02, 6.83, 47.96], [-6.63, 5.33, 47.96], [-5.89, 9.15, 47.95], [-2.43, 9.29, 47.28], [-7.52, 6.54, 46.16], [-3.42, 10.45, 45.42], [-5.82, 11.96, 45.43], [0.76, 3.57, 45.42], [-5.54, 9.78, 44.69], [-0.86, 0.96, 43.63], [-6.48, 10.98, 42.9], [-4.02, 9.43, 42.9], [-7.17, 7.14, 42.9], [-3.74, 7.25, 42.16], [-4.95, 10.64, 41.1], [-4.68, 8.45, 40.37], [-7.08, 9.95, 40.37], [-0.5, 1.56, 40.37], [-6.8, 7.77, 39.63], [1.71, 5.06, 38.57], [-7.74, 8.97, 37.84], [-5.28, 7.42, 37.84], [-4.6, 11.24, 37.84], [-5.0, 5.25, 37.1], [-6.21, 8.64, 36.04], [-5.94, 6.44, 35.31], [-8.34, 7.95, 35.31], [2.07, 5.66, 35.31], [-8.09, 5.83, 34.53], [0.4, 3.18, 33.56], [-9.04, 6.96, 32.69], [-6.54, 5.58, 32.79], [-5.98, 9.31, 32.78], [-2.53, 9.45, 32.08], [-7.62, 6.66, 30.96], [-3.49, 10.64, 30.44], [-5.81, 12.08, 30.16], [0.92, 3.71, 29.69], [-5.42, 9.91, 29.79], [-1.37, 5.61, 50.79], [-1.14, 3.45, 50.36], [-3.4, 4.86, 50.37], [-2.92, 8.49, 50.51], [-3.14, 2.76, 49.69], [-4.42, 6.13, 48.87], [-4.16, 3.78, 47.96], [-1.76, 2.28, 47.96], [-1.03, 6.1, 47.95], [2.43, 6.24, 47.28], [-2.66, 3.49, 46.16], [1.44, 7.4, 45.42], [-0.96, 8.91, 45.43], [-4.11, 6.62, 45.42], [-0.68, 6.73, 44.69], [-5.72, 4.01, 43.63], [-1.62, 7.92, 42.9], [0.84, 6.38, 42.9], [-2.3, 4.09, 42.9], [1.12, 4.2, 42.16], [-0.09, 7.59, 41.1], [0.19, 5.39, 40.37], [-2.22, 6.9, 40.37], [-5.36, 4.61, 40.37], [-1.94, 4.72, 39.63], [-3.15, 8.11, 38.57], [-2.88, 5.92, 37.84], [-0.42, 4.37, 37.84], [0.27, 8.19, 37.84], [-0.13, 2.19, 37.1], [-1.35, 5.58, 36.04], [-1.07, 3.39, 35.31], [-3.48, 4.9, 35.31], [-2.79, 8.71, 35.31], [-3.25, 2.77, 34.56], [-4.44, 6.16, 33.52], [-4.17, 4.02, 32.83], [-1.76, 2.42, 32.67], [-0.92, 5.94, 32.78], [2.4, 6.39, 31.83], [-2.78, 3.45, 30.97], [1.44, 7.52, 30.15], [-0.93, 8.71, 30.77], [-4.0, 6.9, 30.33], [-1.01, 6.91, 29.59]], "largest_force_eV_per_A": 0.037}, "notes_on_the_results": {"warnings": ["The slab of BaTe₂ carries a field. The values are less sure for that.", "Alone, the slab of BaTe₂ has states deep in its gap, as a face that isn't fully reconstructed does. Its bare levels, the dipole and the work may therefore be far from a real surface's, and so may the line-up where the crystals hardly bond.", "Spin–orbit coupling may close or invert Bi₂O₂Te's gap, so its edges may be out by a few tenths of an eV.", "The comparison with measurements had no search of the whole zone, and took every spin–orbit shift from r²SCAN, so it doesn't test how the edges of Bi₂O₂Te are found here."], "why_null": "Values of valence_offset_eV, conduction_offset_eV, interface_dipole_eV and alignment that aren't known to be sound are left out."}, "run_times": ["structure search with the learned potential PET-MAD and D3 (138 atoms): 233 s on 16 vCPUs (Intel Xeon).", "r²SCAN+rVV10 potentials and edges of a bulk crystal in our DFT code, 2 runs (5 to 6 atoms): 5 to 13 s each on 16 vCPUs (Intel Xeon).", "HSE06 band edges of a bulk crystal in our DFT code, 2 runs (5 to 6 atoms): 6 to 25 s each on 16 vCPUs (AMD EPYC).", "r²SCAN+rVV10 relaxation of a slab in our DFT code, 3 runs (48 to 138 atoms): 105 to 552 s each on 16 vCPUs (Intel Xeon).", "r²SCAN+rVV10 single point of a slab in our DFT code, 3 runs (48 to 138 atoms): 80 to 585 s each on 16 vCPUs (Intel Xeon).", "HSE06 band edges of BaTe₂, at listed points and over the zone, in our DFT code (6 atoms): 19 s on 16 vCPUs (AMD EPYC).", "HSE06 band edges of Bi₂O₂Te, at listed points and over the zone, in our DFT code (5 atoms): 12 s on 16 vCPUs (AMD EPYC).", "HSE06 band edges of Bi₂O₂Te over the zone, without and with spin–orbit coupling, each started from r²SCAN, in our DFT code (5 atoms): 234 s on 16 vCPUs (Intel Xeon)."]}